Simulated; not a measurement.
{"series": "The cleavage of fcc crystals on (1 1 1), with Mn on their sites, 1 in 4 cells", "what_changes": "the crystal", "about": "These values are gathered from the members' own records, and the series may have further members that aren't given here. A pair of members is compared in the methods that have both. The methods disagree on it if two put it in opposite orders, each by more than any stated margin, and it's otherwise too close to tell if one is within that margin. Signs are counted likewise. A percentage is null where the mean size is within the margin. Agreement between methods doesn't show that they're right.", "quantities": [{"quantity": "the change in the relaxed work of separation, in eV for each guest", "methods_and_checks": ["The work of separation is the energy to part the crystal at a cut, per unit area, and so is the sum of the two new faces' energies. The rigid one moves the two sides apart with no atom relaxed, and the traction is its slope with the opening. The relaxed work's change for each guest is the guest's energy on the new face less that in the crystal, which is the segregation energy in Rice and Wang's theory of embrittlement. A negative one weakens the crystal. The number of guests is fixed, as in a fast fracture, and every cell is neutral. r²SCAN relaxed a member in VASP 6.6.1 (a patched build), and any other functional is a single point on its structures, strained to its own lattice but for HSE06 and r²SCAN+rVV10. On the cases calculated so far, the main method missed its check against published measurements, most of them taken from abstracts or at second hand: against solutes' measured enthalpies of segregation to elements' surfaces, the sign was right in 63 of 69. The size was off by 85% (0.33 eV) at the median of 30, and typically 1.7 times the measured one, and the order was right in 87% of the pairs whose measurements differ by over 30%."], "members": [{"member": "Al", "r2SCAN": 0.14, "PBEsol": 0.34, "RPBE": 0.22, "r2SCAN+rVV10": 0.16}, {"member": "Cu", "r2SCAN": -0.21, "PBEsol": -0.02, "RPBE": 0.0, "r2SCAN+rVV10": -0.22}, {"member": "Rh", "note": "r²SCAN gave the host's atoms at the faces moments of up to 0.38 μB, though the crystal isn't a magnet. It tends to overstate metals' magnetism.", "r2SCAN": -0.19, "PBEsol": 0.0, "RPBE": -0.05, "r2SCAN+rVV10": -0.24}, {"member": "Ir", "r2SCAN": -0.12, "PBEsol": 0.17, "RPBE": 0.04, "r2SCAN+rVV10": -0.18}], "agreement": {"margin": 0.03, "all methods": {"on_each_member's_sign": {"agree": 1, "disagree": 1, "too_close_to_tell": 2}, "on_each_pair's_order": {"agree": 5, "disagree": 0, "too_close_to_tell": 1}}, "PBEsol against r2SCAN": {"on_each_member's_sign": {"agree": 1, "disagree": 1, "too_close_to_tell": 2}, "on_each_pair's_order": {"agree": 5, "disagree": 0, "too_close_to_tell": 1}, "mean_difference": 0.218, "mean_absolute_difference_as_percent_of_the_mean_size": 131.8, "mean_absolute_difference_in_changes_between_members_as_percent_of_their_mean_size": 27.7}, "RPBE against r2SCAN": {"on_each_member's_sign": {"agree": 2, "disagree": 1, "too_close_to_tell": 1}, "on_each_pair's_order": {"agree": 5, "disagree": 0, "too_close_to_tell": 1}, "mean_difference": 0.147, "mean_absolute_difference_as_percent_of_the_mean_size": 89.4, "mean_absolute_difference_in_changes_between_members_as_percent_of_their_mean_size": 36.6}, "r2SCAN+rVV10 against r2SCAN": {"on_each_member's_sign": {"agree": 4, "disagree": 0}, "on_each_pair's_order": {"agree": 5, "disagree": 0, "too_close_to_tell": 1}, "mean_difference": -0.025, "mean_absolute_difference_as_percent_of_the_mean_size": 21.2, "mean_absolute_difference_in_changes_between_members_as_percent_of_their_mean_size": 25.0}}}, {"quantity": "the change in the peak of the rigid traction, in per cent", "methods_and_checks": ["The work of separation is the energy to part the crystal at a cut, per unit area, and so is the sum of the two new faces' energies. The rigid one moves the two sides apart with no atom relaxed, and the traction is its slope with the opening. The relaxed work's change for each guest is the guest's energy on the new face less that in the crystal, which is the segregation energy in Rice and Wang's theory of embrittlement. A negative one weakens the crystal. The number of guests is fixed, as in a fast fracture, and every cell is neutral. r²SCAN relaxed a member in VASP 6.6.1 (a patched build), and any other functional is a single point on its structures, strained to its own lattice but for HSE06 and r²SCAN+rVV10. On the cases calculated so far, the main method missed its check against published measurements, most of them taken from abstracts or at second hand: against solutes' measured enthalpies of segregation to elements' surfaces, the sign was right in 63 of 69. The size was off by 85% (0.33 eV) at the median of 30, and typically 1.7 times the measured one, and the order was right in 87% of the pairs whose measurements differ by over 30%."], "members": [{"member": "Al", "r2SCAN": 6.5, "PBEsol": 16.8, "RPBE": 12.0, "r2SCAN+rVV10": 6.9}, {"member": "Cu", "r2SCAN": -3.1, "PBEsol": -0.8, "RPBE": -1.0, "r2SCAN+rVV10": -3.0}, {"member": "Rh", "note": "r²SCAN gave the host's atoms at the faces moments of up to 0.38 μB, though the crystal isn't a magnet. It tends to overstate metals' magnetism.", "r2SCAN": -4.8, "PBEsol": -3.1, "RPBE": -4.1, "r2SCAN+rVV10": -4.8}, {"member": "Ir", "r2SCAN": -4.8, "PBEsol": -2.4, "RPBE": -3.8, "r2SCAN+rVV10": -4.9}], "agreement": {"margin": 1.0, "all methods": {"on_each_member's_sign": {"agree": 3, "disagree": 0, "too_close_to_tell": 1}, "on_each_pair's_order": {"agree": 5, "disagree": 0, "too_close_to_tell": 1}}, "PBEsol against r2SCAN": {"on_each_member's_sign": {"agree": 3, "disagree": 0, "too_close_to_tell": 1}, "on_each_pair's_order": {"agree": 5, "disagree": 0, "too_close_to_tell": 1}, "mean_difference": 4.17, "mean_absolute_difference_as_percent_of_the_mean_size": 87.0, "mean_absolute_difference_in_changes_between_members_as_percent_of_their_mean_size": 72.8}, "RPBE against r2SCAN": {"on_each_member's_sign": {"agree": 3, "disagree": 0, "too_close_to_tell": 1}, "on_each_pair's_order": {"agree": 5, "disagree": 0, "too_close_to_tell": 1}, "mean_difference": 2.33, "mean_absolute_difference_as_percent_of_the_mean_size": 48.4, "mean_absolute_difference_in_changes_between_members_as_percent_of_their_mean_size": 43.5}, "r2SCAN+rVV10 against r2SCAN": {"on_each_member's_sign": {"agree": 4, "disagree": 0}, "on_each_pair's_order": {"agree": 5, "disagree": 0, "too_close_to_tell": 1}, "mean_difference": 0.1, "mean_absolute_difference_as_percent_of_the_mean_size": 3.1, "mean_absolute_difference_in_changes_between_members_as_percent_of_their_mean_size": 4.5}}}]}